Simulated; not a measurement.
{"material": "I-42d MgGeAs₂(100) on P-62m CaP(10-10)", "family": "junctions of semiconductors and insulators", "design": {"substrate": "CaP", "film": "MgGeAs2", "fit": 1}, "method": "One abrupt interface between two stoichiometric slabs in vacuum, at 0 K, with the film strained to the substrate. Indices are on the axes of each space group's standard setting. Each crystal was relaxed beforehand in r²SCAN+rVV10 in VASP. The learned potential PET-MAD ranked its faces and endings, and with D3 chose the arrangement, and but for magnetic metals and some other magnets set the film's thinning and inner displacements and each slab's far face, which DFT holds as they are. r²SCAN+rVV10 in our DFT code (PAW, 480 eV, dipole correction) relaxed up to 6 Å on each side of the interface, and the same atoms of each slab alone, for up to three pairs of endings. The values are those of the pair with the highest work of separation less the cost of its two cuts, which is the potential's less what the bare slabs gain in DFT. Band edges are those of the unstrained bulk crystals in HSE06, plus any spin–orbit shift from r²SCAN in VASP, lined up by the atoms' potentials in each slab's middle, and followed to the interface along any field there.", "check_against_measurements": {"summary": "The valence offsets were compared with published measurements on 103 pairs, whatever face was measured, and the conduction offsets on 40, many of them derived from measured gaps. They were 0.91 and 0.93 eV off (root mean square). Half of the valence offsets were within 0.38 eV, but 19 missed by over 1 eV, and the worst by 3.9 eV. Sorted afterwards, those with a face that is said to be made neutral by a partly filled plane, or with a warning of a field, did no better than predicting no change, and those with a gap of over 6 eV were about 1.2 eV off. The work and the dipole are unchecked. About a fifth of the library was added after this comparison: most of its magnets, ordered alloys and semimetals, every crystal of over 24 atoms, and those with Pr, Nd or a noble gas.", "properties": {"valence offset": {"bar": "missed, with a mean error in a change of 0.92 eV, against a bar of 0.35 and 1.76 for predicting no change", "least_change_taken_as_resolved": "0.95 eV"}, "conduction offset": {"bar": "missed, with a mean error in a change of 0.70 eV, against a bar of 0.35 and 1.42 for predicting no change", "least_change_taken_as_resolved": "0.95 eV"}}}, "warnings": ["Nothing tests how far the two crystals would react in time, or whether this interface could be grown. Other faces, endings or oxygen contents can give very different values."], "caution": "Some of these results are doubtful; see the notes after them.", "substrate": {"formula": "CaP", "space_group": "P-62m", "lattice_lengths_A": [7.626, 7.626, 5.704], "face": "(10-10)", "cells_in_the_ending": 1, "outer_planes_before_relaxing": "CaP₂, Ca at 0.3 Å, Ca₂P₂ at 2.4 Å", "on_the_relaxed_bare_face": "each element's outermost atom lies at a depth of 0.0 Å for Ca and 0.0 Å for P", "hse06_gap_eV": 1.03, "r2scan_rvv10_gap_without_spin_orbit_coupling_eV": 0.59, "spin_orbit_coupling_included": false, "bare_ionisation_energy_eV": 3.34, "bare_electron_affinity_eV": 2.31}, "film": {"formula": "MgGeAs2", "space_group": "I-42d", "lattice_lengths_A": [5.944, 5.944, 11.071], "face": "(100)", "cells_in_the_ending": 1, "outer_planes_before_relaxing": "MgGe, As₄ at 1.5 Å, Mg₂Ge₂ at 3.0 Å (the cut goes through a plane of Mg₂Ge₂, and leaves it partly filled, with MgGe)", "on_the_relaxed_bare_face": "each element's outermost atom lies at a depth of 0.0 Å for Ge, 1.1 Å for Mg and 1.4 Å for As", "note": "The lattice lengths are the unstrained crystal's, and the bare levels the strained film's.", "hse06_gap_eV": 1.51, "r2scan_rvv10_gap_without_spin_orbit_coupling_eV": 1.25, "spin_orbit_coupling_included": true, "bare_ionisation_energy_eV": 4.59, "bare_electron_affinity_eV": 3.08}, "fit": "2 cells of MgGeAs₂(100) on 3 of CaP(10-10), with [010] along [0001], in 130.5 Å² and 272 atoms; the film is strained by +3.3% and −4.0% in the plane and +0.5% along its normal", "values": {"valence_offset_eV": -0.19, "conduction_offset_eV": 0.3, "work_of_separation_J_per_m2": 1.4, "shortest_distance_across_A": 2.35, "interface_dipole_eV": 1.07, "alignment": "straddling (type I), with the lower conduction edge in CaP and the higher valence edge in CaP"}, "standard_errors": {}, "definitions": {"valence_offset_eV": "The film's valence edge less the substrate's.", "conduction_offset_eV": "The film's conduction edge less the substrate's.", "work_of_separation_J_per_m2": "The energy to part the interface into two relaxed slabs, with the film still strained.", "shortest_distance_across_A": "The shortest distance between an atom of the substrate and one of the film.", "interface_dipole_eV": "How far joining raises the film's levels against the substrate's, from where a common vacuum level puts them."}, "search": ["the learned potential PET-MAD, with D3's dispersion, relaxed 32 placings of 2 pairs of endings, and has a work of separation of 1.53 J/m² for this one", "CaP ends, before relaxing and in one cell of its face, in CaP₂, Ca at 0.3 Å, Ca₂P₂ at 2.4 Å", "MgGeAs₂ ends, before relaxing and in one cell of its face, in MgGe, As₄ at 1.5 Å, Mg₂Ge₂ at 3.0 Å (the cut goes through a plane of Mg₂Ge₂, and leaves it partly filled, with MgGe)"], "other_endings": ["in the same DFT with MgGeAs₂ ending in As₂, Mg₂Ge₂ at 1.5 Å, As₄ at 3.0 Å (the cut goes through a plane of As₄, and leaves it partly filled, with As₂), which ranks 0.15 J/m² behind: valence offset −0.38 eV, conduction offset +0.11 eV, dipole +1.49 eV and work of separation 1.13 J/m², with a bare ionisation energy of 5.20 eV for MgGeAs₂ and As–P nearest across (its joined cell's furthest atom, of As, moved 1.55 Å; less sure, for a rearranged joined cell)"], "bonding": "shortest distance across 2.35 Å (Ge–P, the film's atom first); contacts within 1.17 times their covalent radii and 0.7 Å of both atoms' shortest: Ge–P 2.3 per nm² at 2.35–2.52 Å, As–P 0.8 per nm² at 2.42 Å, Mg–P 1.5 per nm² at 2.51–2.58 Å, As–Ca 6.9 per nm² at 2.87–3.24 Å, Ge–Ca 2.3 per nm² at 2.97–3.10 Å", "structure": {"cell_A": [[5.704, 0.0, 0.0], [0.0, 22.878, 0.0], [0.0, 0.0, 64.0]], "symbols": "Ca P P Ca Ca Ca P P Ca P P Ca Ca P P Ca Ca Ca P P Ca P P Ca Ca P P Ca Ca Ca P P Ca P P Ca Ca P P Ca Ca Ca P P Ca P P Ca Ca P P Ca Ca Ca P P Ca P P Ca Ca P P Ca Ca Ca P P Ca P P Ca Ca P P Ca Ca Ca P P Ca P P Ca Ca P P Ca Ca Ca P P Ca P P Ca Ca P P Ca Ca Ca P P Ca P P Ca Ca P P Ca Ca Ca P P Ca P P Ca Ca P P Ca Ca Ca P P Ca P P Ca Ca P P Ca Ca Ca P P Ca P P Ca Mg Ge As As As As Mg Mg Ge Ge As As As As Mg Mg Ge Ge As As As As Mg Mg Ge Ge As As As As Mg Mg Ge Ge As As As As Mg Mg Ge Ge As As As As Mg Mg Ge Ge As As As As Mg Mg Ge Ge As As As As Mg Ge Mg Ge As As As As Mg Mg Ge Ge As As As As Mg Mg Ge Ge As As As As Mg Mg Ge Ge As As As As Mg Mg Ge Ge As As As As Mg Mg Ge Ge As As As As Mg Mg Ge Ge As As As As Mg Mg Ge Ge As As As As Mg Ge", "substrate_atoms": 144, "positions_from_the_learned_potential_A": [[2.85, 5.47, 7.32], [4.59, 7.57, 7.35], [1.1, 7.57, 7.35], [0.0, 2.43, 7.6], [5.7, 6.14, 9.56], [2.85, 1.05, 9.49], [3.98, 3.79, 9.44], [1.73, 3.79, 9.44], [0.0, 2.62, 11.55], [4.56, 0.0, 11.7], [1.15, 0.0, 11.7], [2.85, 5.18, 11.86], [2.85, 1.36, 13.74], [4.56, 3.81, 13.9], [1.15, 3.81, 13.9], [0.0, 6.45, 14.07], [0.0, 2.35, 16.1], [2.85, 4.9, 16.1], [3.97, 7.63, 16.1], [1.73, 7.63, 16.1], [0.0, 6.45, 18.14], [4.56, 3.81, 18.3], [1.15, 3.81, 18.3], [2.85, 1.36, 18.46], [2.85, 5.18, 20.35], [4.56, 7.63, 20.51], [1.15, 7.63, 20.51], [0.0, 2.64, 20.67], [0.0, 6.16, 22.71], [2.85, 1.09, 22.71], [3.97, 3.81, 22.71], [1.73, 3.81, 22.71], [0.0, 2.64, 24.74], [4.56, 0.0, 24.91], [1.15, 0.0, 24.91], [2.85, 5.18, 25.07], [2.85, 1.33, 27.0], [4.54, 3.82, 27.08], [1.14, 3.83, 27.08], [5.69, 6.46, 27.26], [5.7, 2.26, 29.18], [2.83, 5.07, 29.14], [4.0, 22.84, 29.5], [1.73, 0.01, 29.42], [5.69, 6.65, 31.34], [4.62, 4.16, 31.05], [1.14, 3.91, 31.19], [2.87, 1.67, 31.66], [2.85, 13.09, 7.32], [4.59, 15.2, 7.35], [1.1, 15.19, 7.35], [0.0, 10.06, 7.6], [5.7, 13.77, 9.56], [2.85, 8.67, 9.49], [3.98, 11.41, 9.44], [1.73, 11.42, 9.44], [0.0, 10.25, 11.55], [4.56, 7.63, 11.7], [1.15, 7.63, 11.7], [2.85, 12.8, 11.86], [2.85, 8.99, 13.74], [4.56, 11.44, 13.9], [1.15, 11.44, 13.9], [0.0, 14.08, 14.07], [0.0, 9.98, 16.1], [2.85, 12.53, 16.1], [3.97, 15.25, 16.1], [1.73, 15.25, 16.1], [0.0, 14.08, 18.14], [4.56, 11.44, 18.3], [1.15, 11.44, 18.3], [2.85, 8.99, 18.46], [2.85, 12.8, 20.35], [4.56, 15.25, 20.51], [1.15, 15.25, 20.51], [0.0, 10.26, 20.67], [0.0, 13.79, 22.71], [2.85, 8.71, 22.71], [3.97, 11.44, 22.71], [1.73, 11.44, 22.71], [0.0, 10.26, 24.74], [4.56, 7.63, 24.91], [1.15, 7.63, 24.91], [2.85, 12.8, 25.07], [2.85, 9.01, 26.9], [4.55, 11.44, 27.07], [1.17, 11.44, 27.09], [0.0, 14.05, 27.22], [0.0, 9.98, 29.19], [2.89, 12.54, 29.26], [3.96, 7.74, 29.29], [1.71, 7.72, 29.32], [5.68, 14.06, 31.29], [4.63, 11.43, 31.31], [1.17, 11.43, 31.59], [2.88, 9.12, 31.63], [2.85, 20.72, 7.32], [4.59, 22.83, 7.35], [1.1, 22.82, 7.35], [0.0, 17.69, 7.6], [5.7, 21.4, 9.56], [2.85, 16.3, 9.49], [3.98, 19.04, 9.44], [1.73, 19.04, 9.44], [0.0, 17.87, 11.55], [4.56, 15.25, 11.7], [1.15, 15.25, 11.7], [2.85, 20.43, 11.86], [2.85, 16.61, 13.74], [4.56, 19.06, 13.9], [1.15, 19.06, 13.9], [0.0, 21.7, 14.07], [0.0, 17.6, 16.1], [2.85, 20.15, 16.1], [3.97, 22.88, 16.1], [1.73, 22.88, 16.1], [0.0, 21.7, 18.14], [4.56, 19.06, 18.3], [1.15, 19.06, 18.3], [2.85, 16.61, 18.46], [2.85, 20.43, 20.35], [4.56, 22.88, 20.51], [1.15, 22.88, 20.51], [0.0, 17.89, 20.67], [0.0, 21.41, 22.71], [2.85, 16.34, 22.71], [3.97, 19.06, 22.71], [1.73, 19.06, 22.71], [0.0, 17.89, 24.74], [4.56, 15.25, 24.91], [1.15, 15.25, 24.91], [2.85, 20.43, 25.07], [2.86, 16.61, 26.91], [4.57, 19.08, 27.1], [1.17, 19.07, 27.06], [0.02, 21.7, 27.34], [0.0, 17.47, 29.18], [2.87, 20.16, 29.26], [3.97, 15.19, 29.23], [1.74, 15.17, 29.22], [5.6, 21.79, 31.79], [4.66, 18.7, 31.55], [0.99, 19.29, 31.06], [2.71, 16.62, 31.54], [2.99, 18.94, 55.15], [2.16, 12.15, 56.68], [2.2, 13.82, 55.02], [4.79, 17.24, 55.14], [3.86, 11.91, 54.91], [1.13, 9.18, 54.85], [0.09, 13.15, 53.53], [3.04, 16.03, 53.59], [5.68, 18.82, 53.51], [2.76, 10.29, 53.38], [4.25, 8.83, 52.13], [1.49, 11.71, 51.9], [1.35, 17.39, 52.02], [4.3, 14.54, 51.85], [2.86, 18.84, 50.48], [0.01, 10.23, 50.48], [2.86, 13.09, 50.49], [0.01, 15.97, 50.48], [1.44, 14.54, 49.14], [4.4, 17.39, 48.99], [4.17, 11.68, 48.99], [1.44, 8.82, 48.84], [0.01, 13.12, 47.5], [2.86, 15.95, 47.49], [0.01, 18.81, 47.5], [2.86, 10.26, 47.5], [4.29, 8.82, 46.15], [1.55, 11.67, 46.0], [1.32, 17.4, 46.0], [4.29, 14.54, 45.85], [2.86, 18.84, 44.51], [0.01, 10.23, 44.5], [2.86, 13.09, 44.51], [0.01, 15.97, 44.51], [1.44, 14.54, 43.17], [4.4, 17.39, 43.02], [4.17, 11.68, 43.01], [1.44, 8.82, 42.86], [0.01, 13.12, 41.52], [2.86, 15.95, 41.52], [0.01, 18.81, 41.53], [2.86, 10.26, 41.52], [4.29, 8.82, 40.18], [1.55, 11.67, 40.03], [1.32, 17.4, 40.03], [4.29, 14.54, 39.87], [2.86, 18.84, 38.54], [0.01, 10.23, 38.53], [2.86, 13.09, 38.54], [0.01, 15.97, 38.54], [1.43, 14.54, 37.16], [4.41, 17.4, 37.08], [4.14, 11.68, 36.85], [1.34, 8.75, 36.93], [5.53, 13.51, 35.38], [2.91, 15.98, 35.54], [0.04, 18.95, 35.73], [2.68, 10.13, 35.49], [4.17, 8.56, 34.18], [1.79, 11.92, 33.9], [1.43, 17.69, 34.28], [4.1, 14.86, 33.56], [5.02, 10.96, 33.73], [5.62, 16.67, 32.68], [2.99, 7.5, 55.15], [2.16, 0.71, 56.68], [2.2, 2.38, 55.02], [4.79, 5.8, 55.14], [3.86, 0.47, 54.91], [1.13, 20.62, 54.85], [0.09, 1.72, 53.53], [3.04, 4.59, 53.59], [5.68, 7.38, 53.51], [2.76, 21.73, 53.38], [4.25, 20.27, 52.13], [1.49, 0.27, 51.9], [1.35, 5.95, 52.02], [4.3, 3.1, 51.85], [2.86, 7.41, 50.48], [0.01, 21.67, 50.48], [2.86, 1.66, 50.49], [0.01, 4.54, 50.48], [1.44, 3.1, 49.14], [4.4, 5.95, 48.99], [4.17, 0.24, 48.99], [1.44, 20.26, 48.84], [0.01, 1.69, 47.5], [2.86, 4.51, 47.49], [0.01, 7.37, 47.5], [2.86, 21.69, 47.5], [4.29, 20.26, 46.15], [1.55, 0.24, 46.0], [1.32, 5.96, 46.0], [4.29, 3.1, 45.85], [2.86, 7.41, 44.51], [0.01, 21.67, 44.5], [2.86, 1.66, 44.51], [0.01, 4.54, 44.51], [1.44, 3.1, 43.17], [4.4, 5.95, 43.02], [4.17, 0.24, 43.01], [1.44, 20.26, 42.86], [0.01, 1.69, 41.52], [2.86, 4.51, 41.52], [0.01, 7.37, 41.53], [2.86, 21.69, 41.52], [4.29, 20.26, 40.18], [1.55, 0.24, 40.03], [1.32, 5.96, 40.03], [4.29, 3.1, 39.87], [2.86, 7.41, 38.54], [0.01, 21.67, 38.53], [2.86, 1.66, 38.54], [0.01, 4.54, 38.54], [1.41, 3.03, 37.14], [4.34, 5.87, 37.02], [4.2, 0.27, 37.12], [1.51, 20.33, 37.03], [0.28, 1.25, 35.46], [2.93, 4.35, 35.43], [0.01, 7.26, 35.59], [2.92, 21.74, 35.66], [4.55, 20.55, 34.4], [1.87, 22.72, 33.74], [1.33, 6.07, 33.9], [4.22, 2.48, 34.11], [2.43, 19.85, 33.13], [5.65, 4.13, 33.21]], "relaxed_positions_A": [[2.85, 5.47, 7.32], [4.59, 7.57, 7.35], [1.1, 7.57, 7.35], [0.0, 2.43, 7.6], [5.7, 6.14, 9.56], [2.85, 1.05, 9.49], [3.98, 3.79, 9.44], [1.73, 3.79, 9.44], [0.0, 2.62, 11.55], [4.56, 0.0, 11.7], [1.15, 0.0, 11.7], [2.85, 5.18, 11.86], [2.85, 1.36, 13.74], [4.56, 3.81, 13.9], [1.15, 3.81, 13.9], [0.0, 6.45, 14.07], [0.0, 2.35, 16.1], [2.85, 4.9, 16.1], [3.97, 7.63, 16.1], [1.73, 7.63, 16.1], [0.0, 6.45, 18.14], [4.56, 3.81, 18.3], [1.15, 3.81, 18.3], [2.85, 1.36, 18.46], [2.85, 5.18, 20.35], [4.56, 7.63, 20.51], [1.15, 7.63, 20.51], [0.0, 2.64, 20.67], [0.0, 6.16, 22.71], [2.85, 1.09, 22.71], [3.97, 3.81, 22.71], [1.73, 3.81, 22.71], [0.0, 2.64, 24.74], [4.56, 0.0, 24.91], [1.15, 0.0, 24.91], [2.85, 5.18, 25.07], [2.85, 1.33, 26.99], [4.54, 3.81, 27.08], [1.13, 3.84, 27.09], [5.69, 6.46, 27.28], [5.7, 2.27, 29.22], [2.83, 5.05, 29.17], [4.0, 22.84, 29.52], [1.75, 0.04, 29.4], [5.71, 6.63, 31.36], [4.62, 4.17, 31.08], [1.14, 3.9, 31.23], [2.87, 1.66, 31.69], [2.85, 13.09, 7.32], [4.59, 15.2, 7.35], [1.1, 15.19, 7.35], [0.0, 10.06, 7.6], [5.7, 13.77, 9.56], [2.85, 8.67, 9.49], [3.98, 11.41, 9.44], [1.73, 11.42, 9.44], [0.0, 10.25, 11.55], [4.56, 7.63, 11.7], [1.15, 7.63, 11.7], [2.85, 12.8, 11.86], [2.85, 8.99, 13.74], [4.56, 11.44, 13.9], [1.15, 11.44, 13.9], [0.0, 14.08, 14.07], [0.0, 9.98, 16.1], [2.85, 12.53, 16.1], [3.97, 15.25, 16.1], [1.73, 15.25, 16.1], [0.0, 14.08, 18.14], [4.56, 11.44, 18.3], [1.15, 11.44, 18.3], [2.85, 8.99, 18.46], [2.85, 12.8, 20.35], [4.56, 15.25, 20.51], [1.15, 15.25, 20.51], [0.0, 10.26, 20.67], [0.0, 13.79, 22.71], [2.85, 8.71, 22.71], [3.97, 11.44, 22.71], [1.73, 11.44, 22.71], [0.0, 10.26, 24.74], [4.56, 7.63, 24.91], [1.15, 7.63, 24.91], [2.85, 12.8, 25.07], [2.85, 9.01, 26.92], [4.56, 11.43, 27.07], [1.16, 11.44, 27.11], [-0.0, 14.06, 27.23], [0.0, 9.97, 29.22], [2.89, 12.54, 29.28], [3.96, 7.74, 29.32], [1.73, 7.72, 29.34], [5.68, 14.06, 31.3], [4.63, 11.42, 31.34], [1.17, 11.43, 31.62], [2.86, 9.11, 31.68], [2.85, 20.72, 7.32], [4.59, 22.83, 7.35], [1.1, 22.82, 7.35], [0.0, 17.69, 7.6], [5.7, 21.4, 9.56], [2.85, 16.3, 9.49], [3.98, 19.04, 9.44], [1.73, 19.04, 9.44], [0.0, 17.87, 11.55], [4.56, 15.25, 11.7], [1.15, 15.25, 11.7], [2.85, 20.43, 11.86], [2.85, 16.61, 13.74], [4.56, 19.06, 13.9], [1.15, 19.06, 13.9], [0.0, 21.7, 14.07], [0.0, 17.6, 16.1], [2.85, 20.15, 16.1], [3.97, 22.88, 16.1], [1.73, 22.88, 16.1], [0.0, 21.7, 18.14], [4.56, 19.06, 18.3], [1.15, 19.06, 18.3], [2.85, 16.61, 18.46], [2.85, 20.43, 20.35], [4.56, 22.88, 20.51], [1.15, 22.88, 20.51], [0.0, 17.89, 20.67], [0.0, 21.41, 22.71], [2.85, 16.34, 22.71], [3.97, 19.06, 22.71], [1.73, 19.06, 22.71], [0.0, 17.89, 24.74], [4.56, 15.25, 24.91], [1.15, 15.25, 24.91], [2.85, 20.43, 25.07], [2.86, 16.62, 26.92], [4.58, 19.08, 27.1], [1.17, 19.06, 27.06], [0.03, 21.69, 27.36], [0.01, 17.48, 29.2], [2.88, 20.16, 29.28], [3.97, 15.19, 29.23], [1.75, 15.15, 29.22], [5.57, 21.76, 31.86], [4.62, 18.72, 31.49], [0.97, 19.3, 31.07], [2.71, 16.62, 31.52], [2.98, 18.96, 55.16], [2.16, 12.17, 56.7], [2.2, 13.83, 55.04], [4.79, 17.26, 55.15], [3.86, 11.93, 54.92], [1.13, 9.2, 54.87], [0.08, 13.17, 53.54], [3.04, 16.05, 53.6], [5.67, 18.84, 53.53], [2.76, 10.31, 53.39], [4.24, 8.85, 52.14], [1.48, 11.73, 51.92], [1.34, 17.41, 52.04], [4.29, 14.56, 51.87], [2.86, 18.86, 50.5], [0.0, 10.25, 50.49], [2.86, 13.11, 50.5], [0.01, 15.99, 50.5], [1.43, 14.56, 49.16], [4.4, 17.41, 49.01], [4.16, 11.7, 49.0], [1.43, 8.84, 48.85], [0.01, 13.14, 47.51], [2.85, 15.97, 47.51], [0.0, 18.83, 47.52], [2.86, 10.27, 47.51], [4.29, 8.84, 46.17], [1.54, 11.69, 46.02], [1.31, 17.42, 46.02], [4.28, 14.56, 45.86], [2.86, 18.86, 44.53], [0.0, 10.25, 44.52], [2.86, 13.11, 44.53], [0.01, 15.99, 44.53], [1.43, 14.56, 43.18], [4.4, 17.41, 43.03], [4.16, 11.7, 43.03], [1.43, 8.84, 42.88], [0.01, 13.14, 41.54], [2.85, 15.97, 41.53], [0.0, 18.83, 41.54], [2.86, 10.27, 41.54], [4.29, 8.84, 40.2], [1.54, 11.69, 40.05], [1.31, 17.42, 40.04], [4.28, 14.56, 39.89], [2.86, 18.86, 38.55], [0.0, 10.25, 38.55], [2.86, 13.11, 38.56], [0.01, 15.99, 38.55], [1.45, 14.57, 37.19], [4.39, 17.41, 37.1], [4.13, 11.7, 36.86], [1.34, 8.76, 36.96], [5.5, 13.62, 35.43], [2.91, 16.01, 35.53], [0.03, 18.95, 35.77], [2.67, 10.12, 35.51], [4.21, 8.64, 34.22], [1.8, 11.93, 33.89], [1.39, 17.67, 34.29], [4.09, 14.84, 33.56], [4.95, 11.09, 33.8], [5.59, 16.7, 32.66], [2.98, 7.52, 55.16], [2.16, 0.73, 56.7], [2.2, 2.4, 55.04], [4.79, 5.82, 55.15], [3.86, 0.49, 54.92], [1.13, 20.63, 54.87], [0.08, 1.74, 53.54], [3.04, 4.61, 53.6], [5.67, 7.4, 53.53], [2.76, 21.75, 53.39], [4.24, 20.29, 52.14], [1.48, 0.29, 51.92], [1.34, 5.97, 52.04], [4.29, 3.12, 51.87], [2.86, 7.42, 50.5], [0.0, 21.69, 50.49], [2.86, 1.67, 50.5], [0.01, 4.56, 50.5], [1.43, 3.12, 49.16], [4.4, 5.97, 49.01], [4.16, 0.26, 49.0], [1.43, 20.28, 48.85], [0.01, 1.7, 47.51], [2.85, 4.53, 47.51], [0.0, 7.39, 47.52], [2.86, 21.71, 47.51], [4.29, 20.28, 46.17], [1.54, 0.25, 46.02], [1.31, 5.98, 46.02], [4.28, 3.12, 45.86], [2.86, 7.42, 44.53], [0.0, 21.69, 44.52], [2.86, 1.67, 44.53], [0.01, 4.56, 44.53], [1.43, 3.12, 43.18], [4.4, 5.97, 43.03], [4.16, 0.26, 43.03], [1.43, 20.28, 42.88], [0.01, 1.7, 41.54], [2.85, 4.53, 41.53], [0.0, 7.39, 41.54], [2.86, 21.71, 41.54], [4.29, 20.28, 40.2], [1.54, 0.25, 40.05], [1.31, 5.98, 40.04], [4.28, 3.12, 39.89], [2.86, 7.42, 38.55], [0.0, 21.69, 38.55], [2.86, 1.67, 38.56], [0.01, 4.56, 38.55], [1.4, 3.05, 37.16], [4.33, 5.89, 37.03], [4.19, 0.28, 37.13], [1.5, 20.34, 37.05], [0.27, 1.26, 35.47], [2.92, 4.35, 35.45], [0.01, 7.28, 35.61], [2.91, 21.74, 35.68], [4.51, 20.52, 34.43], [1.87, 22.75, 33.77], [1.35, 6.12, 33.94], [4.2, 2.49, 34.11], [2.42, 19.81, 33.14], [5.7, 4.13, 33.27]], "largest_force_eV_per_A": 0.029}, "notes_on_the_results": {"known_limit": "Our DFT code often warns that a k-mesh, which is shifted off Γ, lacks the crystal's symmetry. For 107 bulk crystals with that warning, the HSE06 gaps were within 0.1 eV of VASP's. Its effect on the slabs is untested. ", "warnings": ["MgGeAs₂'s bare levels, and so the dipole, are those of its partly filled plane, and may be far from a real surface's. So may the line-up, where the crystals hardly bond.", "The joined cell has rearranged, moving an atom of Mg in MgGeAs₂ by 3.1 Å, and another search could end elsewhere.", "Alone, the slab of MgGeAs₂ has rearranged, moving an atom of Ge by 1.4 Å. Its bare levels are that slab's, and the work is measured against it."]}, "run_times": ["structure search with the learned potential PET-MAD and D3 (272 atoms): 735 s on 16 vCPUs (AMD EPYC).", "r²SCAN+rVV10 potentials and edges of a bulk crystal in our DFT code, 2 runs (8 to 12 atoms): 6 s each on 16 vCPUs (AMD EPYC).", "HSE06 band edges of a bulk crystal in our DFT code, 2 runs (8 to 12 atoms): 13 to 21 s each on 16 vCPUs (AMD EPYC).", "r²SCAN+rVV10 relaxation of a slab in our DFT code, 2 runs (272 atoms): 1,550 to 2,442 s each on 60 vCPUs (AMD EPYC, Intel Xeon).", "r²SCAN+rVV10 single point of a slab in our DFT code, 2 runs (272 atoms): 545 to 558 s each on 60 vCPUs (AMD EPYC).", "r²SCAN+rVV10 relaxation of a slab in our DFT code, 3 runs (128 to 144 atoms): 389 to 618 s each on 16 vCPUs (Intel Xeon).", "r²SCAN+rVV10 single point of a slab in our DFT code, 3 runs (128 to 144 atoms): 201 to 243 s each on 16 vCPUs (Intel Xeon)."]}